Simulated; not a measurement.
{"formula": "Sc3NiIr2", "space_group": "P-3m1", "property": "Bader charges", "method": {"name": "r²SCAN, with Bader's analysis of the density", "program": "our DFT code", "known_error": "In our tests on over 100 crystals, our DFT code's and VASP's mean charges of an element differed by 0.01 e in the median, and by about 0.3 e at most, in perchlorates, where our DFT code's match a calculation with all the electrons."}, "notes": ["Sites are numbered by element in the order of the structure's list, and are given only where an element's atoms differ by 0.05 e or more.", "A Bader charge is not an oxidation state: in a salt it's usually smaller, and in an alloy it also counts how the atoms share the space.", "Our own script averages the atoms' charges, and gives any maximum of the density on a bond between two like atoms of a non-metal or metalloid to those atoms.", "Electrons between the atoms, as in an electride, count as an atom's unless the density has a maximum there.", "The values leave out spin–orbit coupling."], "caution": "The crystal's structure or ground state is in some doubt; see the notes after the results.", "structure": {"cell": {"a": 4.52, "c": 11.078}, "sites": [["Sc", "2c", 0, 0, 0.2482], ["Sc", "2d", "1/3", "2/3", 0.0827], ["Sc", "2d", "1/3", "2/3", 0.5845], ["Ni", "2d", "1/3", "2/3", 0.8312], ["Ir", "1a", 0, 0, 0], ["Ir", "1b", 0, 0, 0.5], ["Ir", "2d", "1/3", "2/3", 0.3308]], "relaxed_in": "r²SCAN", "starting_structure": "a guess, made by putting other elements into another crystal's structure, and relaxing or resizing it with learned potentials"}, "values": {"mean_charges_e": {"Sc": 1.59, "Ni": -0.86, "Ir": -1.95}, "charges_of_unlike_sites_e": {"Ir1": -2.25, "Ir2": -1.67, "Ir3": -1.94}, "mean_basin_volumes_Å3": {"Sc": 9.9, "Ni": 17.4, "Ir": 25.5}}, "ground_state": {"method": "r²SCAN", "program": "our DFT code", "energy_above_hull_meV_per_atom": 2, "magnetic_order": "antiferromagnetic"}, "notes_on_the_results": {"notes": ["The remaining notes are on the crystal's structure and ground state.", "Only some starts reach its moments, and DFT often gives such a metal moments that the real one lacks, so this one's may not be real."]}, "run_times": {"this_property": ["Our DFT code, r²SCAN single point with Bader charges (24 atoms, 288 k-points, spin-polarised): 49 s on 16 vCPUs (AMD EPYC)."]}}